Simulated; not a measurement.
{"material": "Ccce AuSn₄(001) on R-3m GeSb₂Te₄(0001)", "family": "metals on semiconductors and insulators", "design": {"substrate": "GeSb2Te4", "film": "AuSn4", "fit": 1}, "method": "One abrupt interface between two stoichiometric slabs in vacuum, at 0 K, with the film strained to the substrate. Indices are on the axes of each space group's standard setting. Each crystal was relaxed beforehand in r²SCAN+rVV10 in VASP. The learned potential PET-MAD ranked its faces and endings, and with D3 chose the arrangement, and but for magnetic metals and some other magnets set the film's thinning and inner displacements and each slab's far face, which DFT holds as they are. r²SCAN+rVV10 in our DFT code (PAW, 480 eV, dipole correction) relaxed up to 6 Å on each side of the interface, and the same atoms of each slab alone, for up to three pairs of endings. The values are those of the pair with the highest work of separation less the cost of its two cuts, which is the potential's less what the bare slabs gain in DFT. Band edges are those of the unstrained bulk crystals in HSE06, plus any spin–orbit shift, lined up by the atoms' potentials in each slab's middle, and followed to the interface along any field there. The spin–orbit shifts of GeSb₂Te₄ are HSE06's own, on that build. They're how far the whole zone's edges move, against the mean potential, when the coupling is turned on.", "check_against_measurements": {"summary": "The barriers were compared with published measurements on 249 pairs, whatever face was measured and with a pair's two barriers related by its measured gap, and were 0.45 eV off for electrons and 0.53 for holes (root mean square), with the largest misses on wide gaps. Their differences between two substrates under one metal beat predicting none, though for electrons only narrowly without the gaps of over 5 eV, but those between two metals on one substrate didn't: they were 0.44 eV off against 0.38, though 70% of those measured at 0.2 eV or more had the right sign. The works were compared with those of 62 pairs, mostly from liquid drops on ceramics or glass and then raised by 28% (the median by which the solid metals' calculated surface energies exceed their liquids' measured surface tensions), and were 0.76 J/m² too high on average, most of all on nitrides, SiC and diamond, and their differences were worse than predicting none (1.04 against 0.54 J/m²). The dipole is unchecked. Where two metals' barriers were calculated to differ by 0.65 eV or more, the measured difference was typically a third of that, so a ranking of metals is the calculation's, and may not hold in real contacts. The 25 electron barriers that were calculated at 0.6 eV or less, with 1.5 eV or more for holes, were 0.5 eV too low on average. About a fifth of the library was added after this comparison: most of its magnets, ordered alloys and semimetals, every crystal of over 24 atoms, and those with Pr, Nd or a noble gas. Eleven electron barriers with those metals, seven of them Cr's, were then 0.77 eV off, or 0.43 without Cr on BN, which was 2.2 eV too low. Three more were stopped unfinished.", "properties": {"electron barrier": {"bar": "missed, with an error in a change of substrate of 0.63 eV, against a bar of 0.40 and 1.31 for predicting no change", "least_change_taken_as_resolved": "0.65 eV"}, "hole barrier": {"bar": "missed, with an error in a change of substrate of 0.80 eV, against a bar of 0.40 and 1.71 for predicting no change", "least_change_taken_as_resolved": "0.8 eV"}}, "failed": {"a barrier's change between two metals on one substrate": "an error of 0.44 eV, against a bar of 0.40 and 0.38 for predicting no change", "work of separation": "an error in a change of 1.04 J/m², against a bar of 0.45 and 0.54 for predicting no change"}}, "known_limit": "Against measurements of liquid metals on crystals with a gap, this method's works of separation did worse than predicting no change. They are those of ideal, clean faces, and can be many times the measured ones, above all on diamond, SiC and nitrides. Our DFT code often warns that a k-mesh, which is shifted off Γ, lacks the crystal's symmetry. For 107 bulk crystals with that warning, the HSE06 gaps were within 0.1 eV of VASP's. Its effect on the slabs is untested.", "warnings": ["GeSb₂Te₄ is a small ordered cell, which stands for a crystal whose mixed atoms are usually disordered. Its gap and band edges may differ from a random one's by a few tenths of an eV.", "Nothing tests how far the two crystals would react in time, or whether this interface could be grown. Other faces, endings or oxygen contents can give very different values."], "caution": "Some of these results are doubtful; see the notes after them.", "substrate": {"formula": "GeSb2Te4", "space_group": "R-3m", "lattice_lengths_A": [4.26, 4.26, 41.25], "face": "(0001)", "cells_in_the_ending": 1, "outer_planes_before_relaxing": "Te, Sb at 1.7 Å", "on_the_relaxed_bare_face": "each element's outermost atom lies at a depth of 0.0 Å for Te, 1.7 Å for Sb and 5.4 Å for Ge", "hse06_gap_eV": 0.12, "r2scan_rvv10_gap_without_spin_orbit_coupling_eV": 0.31, "spin_orbit_coupling_included": true, "bare_ionisation_energy_eV": 4.58, "bare_electron_affinity_eV": 4.45}, "film": {"formula": "AuSn4", "space_group": "Ccce", "lattice_lengths_A": [6.533, 11.803, 6.516], "face": "(001)", "cells_in_the_ending": 1, "outer_planes_before_relaxing": "Sn₂, Au at 1.1 Å, Sn₂ at 2.2 Å", "on_the_relaxed_bare_face": "each element's outermost atom lies at a depth of 0.0 Å for Sn and 1.4 Å for Au", "note": "The lattice lengths are the unstrained crystal's, and the bare levels the strained film's.", "bare_work_function_eV": 4.38}, "fit": "3 cells of AuSn₄(001) on 7 of GeSb₂Te₄(0001), with [310] along [41-50], in 110.0 Å² and 158 atoms; the film is strained by −0.4% and −4.5% in the plane and +2.8% along its normal", "values": {"electron_barrier_eV": null, "hole_barrier_eV": null, "work_of_separation_J_per_m2": 0.39, "shortest_distance_across_A": 3.1, "interface_dipole_eV": null}, "standard_errors": {"electron_barrier_eV": null, "hole_barrier_eV": null, "interface_dipole_eV": null}, "definitions": {"electron_barrier_eV": "The substrate's conduction edge less the Fermi level.", "hole_barrier_eV": "The Fermi level less the substrate's valence edge.", "work_of_separation_J_per_m2": "The energy to part the interface into two relaxed slabs, with the film still strained.", "shortest_distance_across_A": "The shortest distance between an atom of the substrate and one of the film.", "interface_dipole_eV": "How far joining raises the film's levels against the substrate's, from where a common vacuum level puts them.", "standard_errors": "Rough allowances for tied endings, a field in a slab, charge in r²SCAN's bands or a semimetal's gap on the k-mesh. They aren't statistical, and leave out the method's own error."}, "search": ["the learned potential PET-MAD, with D3's dispersion, relaxed 32 placings, and has a work of separation of 0.43 J/m² for this one", "GeSb₂Te₄ ends, before relaxing and in one cell of its face, in Te, Sb at 1.7 Å", "AuSn₄ ends, before relaxing and in one cell of its face, in Sn₂, Au at 1.1 Å, Sn₂ at 2.2 Å"], "other_endings": [], "bonding": "shortest distance across 3.10 Å (Sn–Te, the film's atom first); contacts within 1.17 times their covalent radii and 0.7 Å of both atoms' shortest: Sn–Te 2.7 per nm² at 3.10–3.17 Å", "structure": {"cell_A": [[-2.13, 11.067, 0.0], [-8.52, -7.378, 0.0], [0.0, 0.0, 53.76]], "symbols": "Te Sb Te Ge Te Sb Te Te Sb Te Ge Te Sb Te Te Sb Te Ge Te Sb Te Te Sb Te Ge Te Sb Te Te Sb Te Ge Te Sb Te Te Sb Te Ge Te Sb Te Te Sb Te Ge Te Sb Te Te Sb Te Ge Te Sb Te Te Sb Te Ge Te Sb Te Te Sb Te Ge Te Sb Te Te Sb Te Ge Te Sb Te Te Sb Te Ge Te Sb Te Te Sb Te Ge Te Sb Te Te Sb Te Ge Te Sb Te Sn Sn Au Sn Sn Sn Sn Au Sn Sn Sn Sn Au Sn Sn Sn Sn Au Sn Sn Sn Sn Au Sn Sn Sn Sn Au Sn Sn Sn Sn Au Sn Sn Sn Sn Au Sn Sn Sn Sn Au Sn Sn Sn Sn Au Sn Sn Sn Sn Au Sn Sn Sn Sn Au Sn Sn", "substrate_atoms": 98, "positions_from_the_learned_potential_A": [[-6.39, -1.23, 7.19], [-4.25, -2.46, 8.88], [-6.39, -3.69, 10.89], [-6.39, -1.23, 12.55], [-4.26, -2.46, 14.24], [-4.26, -0.0, 16.25], [-6.39, -1.23, 17.95], [-4.26, -2.46, 20.9], [-6.39, -3.69, 22.6], [-6.39, -1.23, 24.61], [-4.26, -2.46, 26.3], [-4.28, -0.0, 27.98], [-6.4, -1.27, 29.95], [-4.27, -2.45, 31.74], [-8.52, 2.46, 7.19], [-6.38, 1.23, 8.88], [-8.52, 0.0, 10.89], [-8.52, 2.46, 12.55], [-6.39, 1.23, 14.24], [-6.39, 3.69, 16.25], [-8.52, 2.46, 17.95], [-6.39, 1.23, 20.9], [-8.52, 0.0, 22.6], [-8.52, 2.46, 24.61], [-6.39, 1.23, 26.3], [-6.38, 3.69, 27.99], [-8.52, 2.47, 29.86], [-6.36, 1.27, 31.63], [-4.26, 2.46, 7.19], [-2.12, 1.23, 8.88], [-4.26, 0.0, 10.89], [-4.26, 2.46, 12.55], [-2.13, 1.23, 14.24], [-2.13, 3.69, 16.25], [-4.26, 2.46, 17.95], [-2.13, 1.23, 20.9], [-4.26, 0.0, 22.6], [-4.26, 2.46, 24.61], [-2.13, 1.23, 26.3], [-2.11, 3.7, 27.97], [-4.27, 2.5, 29.92], [-2.15, 1.24, 31.74], [-6.39, 6.15, 7.19], [-4.25, 4.92, 8.88], [-6.39, 3.69, 10.89], [-6.39, 6.15, 12.55], [-4.26, 4.92, 14.24], [-4.26, 7.38, 16.25], [-6.39, 6.15, 17.95], [-4.26, 4.92, 20.9], [-6.39, 3.69, 22.6], [-6.39, 6.15, 24.61], [-4.26, 4.92, 26.3], [-4.27, 7.39, 28.01], [-6.38, 6.16, 30.01], [-4.25, 4.91, 31.7], [-8.52, -4.92, 7.19], [-8.51, 4.92, 8.88], [-8.52, -7.38, 10.89], [-8.52, -4.92, 12.55], [-8.52, 4.92, 14.24], [-6.39, -3.69, 16.25], [-8.52, -4.92, 17.95], [-8.52, 4.92, 20.9], [-10.65, 3.69, 22.6], [-8.52, -4.92, 24.61], [-8.52, 4.92, 26.3], [-6.4, -3.69, 28.01], [-8.52, -4.94, 29.99], [-8.51, 4.86, 31.67], [-2.13, 6.15, 7.19], [-8.51, -2.46, 8.88], [-2.13, 3.69, 10.89], [-2.13, 6.15, 12.55], [-8.52, -2.46, 14.24], [-8.52, -0.0, 16.25], [-2.13, 6.15, 17.95], [-8.52, -2.46, 20.9], [-2.13, 3.69, 22.6], [-2.13, 6.15, 24.61], [-8.52, -2.46, 26.3], [-8.52, -0.02, 27.95], [-2.14, 6.12, 29.97], [-8.53, -2.46, 31.71], [-2.13, -1.23, 7.19], [-2.12, 8.61, 8.88], [-4.26, 7.38, 10.89], [-2.13, -1.23, 12.55], [-2.13, 8.61, 14.24], [-0.0, -0.0, 16.25], [-2.13, -1.23, 17.95], [-2.13, 8.61, 20.9], [-4.26, 7.38, 22.6], [-2.13, -1.23, 24.61], [-2.13, 8.61, 26.3], [-2.13, 11.06, 27.98], [-2.17, -1.27, 29.98], [-2.13, 8.62, 31.68], [-9.09, -1.97, 46.57], [-3.67, 3.93, 46.57], [-9.57, 0.37, 45.23], [-3.68, 8.52, 44.5], [-0.56, 0.82, 44.5], [-1.45, 5.95, 43.17], [-2.81, 3.4, 43.17], [-1.06, -0.86, 42.14], [-2.84, 7.56, 41.02], [-1.41, 1.78, 41.03], [-9.23, -2.27, 39.89], [-3.54, 4.24, 39.89], [-9.58, 0.38, 38.78], [-3.59, 8.41, 37.79], [-0.66, 0.89, 37.81], [-1.6, 5.92, 36.52], [-2.81, 3.16, 36.15], [-3.16, 10.17, 35.71], [-3.05, 7.75, 34.49], [-0.91, 1.52, 34.48], [-2.7, -0.74, 46.57], [-5.8, -2.21, 46.57], [-3.18, 1.6, 45.23], [-5.81, 2.37, 44.5], [-4.82, 5.74, 44.5], [-3.58, -0.2, 43.17], [-4.94, -2.75, 43.17], [-5.32, 4.06, 42.14], [-4.97, 1.41, 41.02], [-5.67, 6.7, 41.03], [-2.84, -1.04, 39.89], [-5.67, -1.91, 39.89], [-3.17, 1.61, 38.71], [-5.71, 2.27, 37.87], [-4.93, 5.84, 37.72], [-3.64, -0.05, 36.26], [-4.82, -2.81, 36.51], [-5.44, 4.02, 35.72], [-5.71, 1.53, 34.68], [-5.83, 6.37, 34.36], [-6.96, 4.18, 46.57], [-10.06, 2.7, 46.57], [-5.31, -4.55, 45.23], [-7.94, -3.78, 44.5], [-6.95, -0.41, 44.5], [-7.84, 4.72, 43.17], [-9.2, 2.17, 43.17], [-7.45, -2.09, 42.14], [-7.1, -4.74, 41.02], [-7.8, 0.55, 41.03], [-7.1, 3.87, 39.89], [-9.93, 3.01, 39.89], [-5.31, -4.56, 38.79], [-7.85, -3.93, 37.78], [-7.05, -0.28, 37.78], [-8.04, 4.84, 36.4], [-9.07, 1.99, 36.33], [-7.45, -2.1, 35.78], [-6.84, -4.26, 34.2], [-8.33, -0.09, 34.16]], "relaxed_positions_A": [[-6.39, -1.23, 7.19], [-4.25, -2.46, 8.88], [-6.39, -3.69, 10.89], [-6.39, -1.23, 12.55], [-4.26, -2.46, 14.24], [-4.26, 0.0, 16.25], [-6.39, -1.23, 17.95], [-4.26, -2.46, 20.9], [-6.39, -3.69, 22.6], [-6.39, -1.23, 24.61], [-4.26, -2.46, 26.3], [-4.28, -0.01, 27.97], [-6.38, -1.24, 29.97], [-4.26, -2.45, 31.75], [-8.52, 2.46, 7.19], [-6.38, 1.23, 8.88], [-8.52, 0.0, 10.89], [-8.52, 2.46, 12.55], [-6.39, 1.23, 14.24], [-6.39, 3.69, 16.25], [-8.52, 2.46, 17.95], [-6.39, 1.23, 20.9], [-8.52, 0.0, 22.6], [-8.52, 2.46, 24.61], [-6.39, 1.23, 26.3], [-6.39, 3.7, 27.97], [-8.54, 2.49, 29.88], [-6.37, 1.28, 31.64], [-4.26, 2.46, 7.19], [-2.12, 1.23, 8.88], [-4.26, 0.0, 10.89], [-4.26, 2.46, 12.55], [-2.13, 1.23, 14.24], [-2.13, 3.69, 16.25], [-4.26, 2.46, 17.95], [-2.13, 1.23, 20.9], [-4.26, 0.0, 22.6], [-4.26, 2.46, 24.61], [-2.13, 1.23, 26.3], [-2.11, 3.69, 27.96], [-4.27, 2.51, 29.94], [-2.17, 1.24, 31.74], [-6.39, 6.15, 7.19], [-4.25, 4.92, 8.88], [-6.39, 3.69, 10.89], [-6.39, 6.15, 12.55], [-4.26, 4.92, 14.24], [-4.26, 7.38, 16.25], [-6.39, 6.15, 17.95], [-4.26, 4.92, 20.9], [-6.39, 3.69, 22.6], [-6.39, 6.15, 24.61], [-4.26, 4.92, 26.3], [-4.28, 7.39, 27.99], [-6.38, 6.17, 30.02], [-4.24, 4.91, 31.71], [-8.52, -4.92, 7.19], [-8.51, 4.92, 8.88], [-8.52, -7.38, 10.89], [-8.52, -4.92, 12.55], [-8.52, 4.92, 14.24], [-6.39, -3.69, 16.25], [-8.52, -4.92, 17.95], [-8.52, 4.92, 20.9], [-10.65, 3.69, 22.6], [-8.52, -4.92, 24.61], [-8.52, 4.92, 26.3], [-6.4, -3.7, 28.0], [-8.53, -4.91, 30.02], [-8.53, 4.87, 31.7], [-2.13, 6.15, 7.19], [-8.51, -2.46, 8.88], [-2.13, 3.69, 10.89], [-2.13, 6.15, 12.55], [-8.52, -2.46, 14.24], [-8.52, 0.0, 16.25], [-2.13, 6.15, 17.95], [-8.52, -2.46, 20.9], [-2.13, 3.69, 22.6], [-2.13, 6.15, 24.61], [-8.52, -2.46, 26.3], [-8.51, -0.01, 27.95], [-2.12, 6.13, 30.0], [-8.53, -2.46, 31.74], [-2.13, -1.23, 7.19], [-2.12, 8.61, 8.88], [-4.26, 7.38, 10.89], [-2.13, -1.23, 12.55], [-2.13, 8.61, 14.24], [0.0, 0.0, 16.25], [-2.13, -1.23, 17.95], [-2.13, 8.61, 20.9], [-4.26, 7.38, 22.6], [-2.13, -1.23, 24.61], [-2.13, 8.61, 26.3], [-2.14, 11.05, 27.96], [-2.15, -1.25, 29.99], [-2.12, 8.61, 31.69], [-9.1, -1.97, 46.59], [-3.68, 3.94, 46.59], [-9.59, 0.37, 45.25], [-3.7, 8.52, 44.52], [-0.58, 0.82, 44.52], [-1.46, 5.95, 43.19], [-2.82, 3.4, 43.19], [-1.08, -0.86, 42.16], [-2.86, 7.56, 41.04], [-1.43, 1.78, 41.05], [-9.25, -2.27, 39.91], [-3.56, 4.25, 39.91], [-9.6, 0.38, 38.81], [-3.61, 8.4, 37.83], [-0.66, 0.91, 37.82], [-1.61, 5.89, 36.54], [-2.82, 3.13, 36.14], [-3.16, 10.15, 35.76], [-3.05, 7.71, 34.56], [-0.86, 1.5, 34.55], [-2.72, -0.74, 46.59], [-5.81, -2.21, 46.59], [-3.2, 1.6, 45.25], [-5.83, 2.38, 44.52], [-4.84, 5.74, 44.52], [-3.59, -0.19, 43.19], [-4.95, -2.75, 43.19], [-5.34, 4.06, 42.16], [-4.99, 1.41, 41.04], [-5.69, 6.7, 41.05], [-2.86, -1.04, 39.91], [-5.69, -1.9, 39.91], [-3.18, 1.59, 38.74], [-5.72, 2.28, 37.88], [-4.94, 5.85, 37.77], [-3.61, 0.0, 36.22], [-4.78, -2.76, 36.55], [-5.44, 4.06, 35.76], [-5.72, 1.56, 34.73], [-5.83, 6.41, 34.44], [-6.98, 4.18, 46.59], [-10.07, 2.71, 46.59], [-5.33, -4.55, 45.25], [-7.96, -3.77, 44.52], [-6.97, -0.41, 44.52], [-7.85, 4.72, 43.19], [-9.21, 2.17, 43.19], [-7.47, -2.09, 42.16], [-7.12, -4.74, 41.04], [-7.82, 0.55, 41.05], [-7.12, 3.88, 39.91], [-9.95, 3.02, 39.91], [-5.31, -4.55, 38.82], [-7.85, -3.92, 37.82], [-7.07, -0.27, 37.82], [-8.06, 4.81, 36.5], [-9.09, 1.99, 36.41], [-7.43, -2.09, 35.81], [-6.78, -4.29, 34.34], [-8.34, -0.04, 34.27]], "largest_force_eV_per_A": 0.018}, "notes_on_the_results": {"warnings": ["Spin–orbit coupling may close or invert GeSb₂Te₄'s gap, so its edges may be out by a few tenths of an eV.", "The comparison with measurements had no search of the whole zone, and took every spin–orbit shift from r²SCAN, so it doesn't test how the edges of GeSb₂Te₄ are found here."], "why_null": "Values of electron_barrier_eV, hole_barrier_eV and interface_dipole_eV that aren't known to be sound are left out."}, "run_times": ["structure search with the learned potential PET-MAD and D3 (158 atoms): 264 s on 16 vCPUs (AMD EPYC).", "r²SCAN+rVV10 potentials and edges of a bulk crystal in our DFT code (7 atoms): 18 s on 16 vCPUs (Intel Xeon).", "HSE06 band edges of a bulk crystal in our DFT code (7 atoms): 31 s on 16 vCPUs (AMD EPYC).", "r²SCAN+rVV10 relaxation of a slab in our DFT code, 3 runs (60 to 158 atoms): 84 to 719 s each on 16 vCPUs (Intel Xeon).", "r²SCAN+rVV10 single point of a slab in our DFT code (158 atoms): 360 s on 60 vCPUs (AMD EPYC).", "r²SCAN+rVV10 single point of a slab in our DFT code, 2 runs (60 to 98 atoms): 151 to 499 s each on 16 vCPUs (Intel Xeon).", "HSE06 band edges of GeSb₂Te₄, at listed points and over the zone, in our DFT code (7 atoms): 35 s on 16 vCPUs (Intel Xeon).", "HSE06 band edges of GeSb₂Te₄ over the zone, without and with spin–orbit coupling, each started from r²SCAN, in our DFT code (7 atoms): 131 s on 16 vCPUs (Intel Xeon)."]}